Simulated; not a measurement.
{"material": "amorphous Ge₃₄Sb₁₁Se₅₅", "family": "chalcogenide glasses", "design": {"Ge": 34, "As": 0, "Sb": 11, "Si": 0, "Ga": 0, "chalcogens": {"Se": 100}}, "nominal_atomic_percent": {"Ge": 34, "Sb": 11, "Se": 55.0}, "method": "One small cell of this glass, which a learned potential quenched from the melt. r²SCAN-D3 in the DFT code relaxed the atoms without spin, in a cell whose volume the potential had set, and HSE06 was run on the result. A gap lies between a cell's highest filled and lowest empty levels at Γ. The gap without tail states leaves about four orbitals per hundred atoms out of each band. The formation energy is from the elements' crystals, with no correction. The quench is many orders of magnitude faster than any real melt's, and the glass has no hydrogen or pores, so a deposited film may be denser or lighter. This composition may crystallise or unmix when it is really melted. In tests r²SCAN-D3 lowered the potential's resting cells by 20 to 75 meV/atom, so the potential's structures are approximate.", "check_against_measurements": "None of these values has been checked against measurements.", "atoms_in_the_cell": {"Ge": 27, "Sb": 10, "Se": 44}, "shows_crystalline_order": false, "formation_energy_ev_per_atom": -0.125, "r2scan_gap_ev": 0.524, "r2scan_gap_without_tail_states_ev": 1.389, "hse06_gap_ev": 0.863, "hse06_gap_without_tail_states_ev": 1.764, "relaxation": {"converged": true, "steps": 22, "energy_change_ev": -4.341, "largest_force_left_ev_per_angstrom": 0.039}, "structure_from_the_learned_potential": {"cubic_cell_side_angstrom": 13.262, "positions_angstrom": {"Ge": [[1.71, 2.197, 6.263], [2.153, 11.607, 5.443], [0.501, 2.156, 11.211], [8.983, 4.029, 1.441], [6.546, 11.186, 3.169], [10.783, 8.242, 8.701], [6.045, 4.58, 7.362], [12.163, 8.383, 0.337], [6.951, 8.123, 8.165], [8.675, 3.039, 5.472], [3.868, 4.375, 10.486], [4.871, 9.419, 0.224], [6.616, 8.583, 4.447], [1.341, 7.676, 0.637], [2.29, 3.864, 0.424], [7.485, 6.194, 1.829], [12.478, 5.457, 8.374], [5.911, 11.605, 12.466], [0.59, 9.891, 2.963], [11.881, 1.658, 5.635], [0.873, 11.536, 11.622], [8.388, 0.338, 0.239], [12.593, 11.817, 8.216], [11.667, 11.489, 1.002], [7.845, 1.124, 10.433], [11.957, 4.821, 12.935], [8.667, 0.94, 6.883]], "Sb": [[5.302, 3.117, 3.385], [0.637, 8.29, 6.511], [3.145, 6.79, 9.43], [6.743, 12.293, 7.244], [3.252, 12.638, 3.236], [2.684, 6.811, 2.886], [3.459, 10.875, 8.595], [8.137, 8.567, 11.495], [6.139, 7.03, 12.893], [5.458, 0.915, 9.097]], "Se": [[2.719, 8.996, 12.42], [4.47, 3.903, 12.801], [4.301, 12.804, 11.088], [11.788, 10.349, 12.118], [12.498, 7.325, 10.026], [2.407, 13.077, 7.325], [1.639, 5.817, 7.509], [13.125, 10.875, 5.234], [1.061, 5.613, 12.48], [11.761, 3.494, 10.97], [10.483, 6.715, 13.085], [8.252, 2.518, 12.567], [3.391, 9.656, 6.195], [1.001, 10.204, 9.337], [5.765, 5.673, 3.46], [6.17, 4.008, 9.687], [10.171, 13.197, 1.739], [9.676, 1.585, 8.947], [8.725, 6.932, 9.442], [11.417, 3.619, 1.614], [4.976, 6.804, 7.372], [8.153, 5.134, 6.485], [8.387, 12.208, 11.525], [0.429, 7.158, 4.147], [11.358, 9.51, 2.382], [10.434, 10.556, 8.733], [8.502, 7.991, 3.002], [8.036, 9.239, 6.384], [0.643, 12.097, 1.582], [12.716, 0.046, 10.592], [6.209, 13.11, 1.199], [4.223, 10.179, 2.532], [12.895, 2.103, 7.708], [10.374, 13.093, 5.624], [7.947, 2.431, 3.183], [5.611, 12.794, 4.825], [2.334, 2.664, 9.725], [6.233, 9.552, 9.908], [2.161, 4.255, 2.757], [5.091, 2.831, 6.058], [11.361, 7.23, 6.609], [10.923, 3.714, 5.042], [1.25, 1.761, 0.157], [0.526, 1.248, 4.297]]}}, "structure_relaxed_by_dft": {"cubic_cell_side_angstrom": 13.262, "positions_angstrom": {"Ge": [[1.799, 2.092, 6.746], [2.115, 11.492, 5.369], [0.487, 2.309, 11.553], [9.103, 3.907, 1.391], [7.02, 11.469, 2.94], [10.96, 8.292, 8.674], [5.628, 4.438, 7.369], [12.451, 8.773, 13.21], [6.885, 7.521, 8.008], [8.653, 3.166, 5.659], [3.679, 4.55, 10.878], [5.14, 9.421, 0.23], [7.031, 8.297, 4.208], [1.789, 8.04, 1.092], [2.373, 4.007, 0.881], [7.954, 6.183, 1.916], [11.998, 5.22, 8.02], [5.821, 11.144, 11.708], [0.884, 9.936, 2.664], [11.987, 1.799, 5.791], [0.76, 11.666, 11.421], [7.975, 0.395, 0.183], [12.517, 11.907, 7.782], [11.907, 12.229, 0.748], [7.386, 1.1, 10.2], [12.008, 5.116, 0.024], [8.639, 0.965, 6.916]], "Sb": [[5.347, 3.331, 3.303], [0.279, 8.141, 6.123], [2.376, 6.608, 8.797], [6.982, 12.109, 7.132], [3.28, 12.446, 3.043], [2.828, 6.909, 3.424], [3.072, 9.577, 8.576], [8.513, 8.677, 11.538], [6.586, 7.135, 13.03], [5.117, 0.531, 8.687]], "Se": [[3.131, 8.728, 12.426], [4.534, 3.806, 0.03], [4.161, 12.558, 10.82], [11.635, 10.771, 11.924], [12.746, 7.148, 9.748], [2.541, 12.878, 7.264], [1.004, 5.421, 6.891], [13.018, 10.913, 5.402], [1.136, 5.87, 13.11], [11.921, 3.871, 11.262], [10.596, 7.033, 13.189], [7.72, 2.411, 12.204], [3.206, 9.406, 5.949], [0.664, 10.26, 9.212], [5.856, 5.916, 3.355], [5.838, 3.958, 9.688], [9.721, 0.008, 1.621], [9.459, 1.51, 9.088], [9.108, 7.011, 9.629], [11.447, 4.205, 2.14], [4.324, 6.336, 6.877], [7.869, 5.11, 6.861], [8.035, 12.168, 11.515], [0.17, 7.14, 3.747], [11.754, 9.934, 2.049], [10.463, 10.555, 8.538], [9.161, 7.566, 3.43], [7.78, 9.051, 6.419], [1.663, 11.861, 1.195], [12.537, 0.382, 11.023], [6.0, 13.181, 1.367], [4.733, 10.107, 2.576], [12.835, 2.033, 7.948], [10.423, 13.261, 5.623], [8.049, 2.703, 3.353], [5.926, 12.689, 4.827], [2.337, 2.571, 10.104], [6.382, 9.447, 10.087], [2.425, 4.336, 3.241], [5.155, 2.622, 5.921], [11.007, 7.325, 6.485], [10.922, 3.887, 5.302], [1.018, 2.098, 0.606], [0.637, 1.521, 4.483]]}}, "run_times": ["a learned potential's quench at 0.5 K/ps in LAMMPS, 4 melts to a run, 4 runs (400 atoms): 4,387 to 7,030 s each on 4 vCPUs (AMD EPYC, Intel Xeon).", "a learned potential's quench of 6 small cells in LAMMPS (78 atoms): 319 s on 4 vCPUs (AMD EPYC).", "r²SCAN-D3 relaxation, 6 runs (78 to 81 atoms): 242 to 557 s each on 16 vCPUs (AMD EPYC, Intel Xeon).", "r²SCAN-D3 single point, 6 runs (78 to 81 atoms): 9 to 28 s each on 16 vCPUs (AMD EPYC, Intel Xeon).", "HSE06 single point, 6 runs (78 to 81 atoms): 30 to 52 s each on 16 vCPUs (AMD EPYC, Intel Xeon)."]}